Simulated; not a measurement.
{"formula": "Sr3Al2Sb4", "space_group": "C2/c", "property": "band gap", "method": {"name": "HSE06, without phonons or spin–orbit coupling, but for the values that name the coupling", "program": "dft", "known_error": "In our tests on 150 semiconductors to which it gave 1 to 4 eV, HSE06 missed the measured gap by 0.3 eV on average, and was up to about 1 eV too narrow in ionic ones."}, "notes": ["HSE06's band edges were sought on its k-mesh, at points where the ground state's bands lie at or near their edges, and where its own levels pointed to a narrower gap. So a place that symmetry doesn't fix is usually taken from those bands, and is only rough.", "The change that spin–orbit coupling makes to the gap is from HSE06 made self-consistent with it.", "In our tests on 16 gaps under 4 eV, HSE06 with the coupling was 0.2 eV narrower than measured on average, and it can be 1 eV narrower in an ionic crystal.", "Coordinates of k are in the reciprocal axes of the conventional cell."], "structure": {"cell": {"a": 14.43, "b": 11.218, "c": 7.205, "beta": 91.11}, "sites": [["Sr", "4e", 0, 0.1004, 0.25], ["Sr", "8f", 0.1216, 0.3734, 0.9741], ["Al", "8f", 0.2051, 0.1228, 0.5824], ["Sb", "8f", 0.1138, 0.3267, 0.4781], ["Sb", "8f", 0.1561, 0.0863, 0.9317]], "relaxed_in": "r²SCAN+rVV10", "starting_structure": "a guess, made by putting other elements into another crystal's structure, and relaxing or resizing it with learned potentials"}, "values": {"band_gap_eV": 1.08, "gap_type": "indirect", "valence_top_at": "Γ", "conduction_bottom_at": "near k = (0.36, 0, −0.02)", "least_direct_gap_eV": 1.18, "least_direct_gap_at": "near k = (0.21, 0, −0.01)", "band_gap_with_spin_orbit_eV": 0.97, "least_direct_gap_with_spin_orbit_eV": 1.08}, "ground_state": {"method": "r²SCAN+rVV10", "program": "dft", "energy_above_hull_meV_per_atom": 0, "band_gap_eV": 0.9, "band_gap_with_spin_orbit_eV": 0.81, "magnetic_order": "none"}, "notes_on_the_results": {"notes": ["At their nearest, the two edges' k-points lie 0.16 Å⁻¹ apart."]}, "run_times": {"this_property": ["HSE06 single point with band energies (18 atoms, 36 k-points, bands at 7 k-points): 30 s on 32 vCPUs (AMD EPYC).", "HSE06 single point with band energies (18 atoms, 9 k-points, bands at 2 k-points): 17 s on 16 vCPUs (AMD EPYC).", "HSE06+SOC single point with band energies (18 atoms, 9 k-points, bands at 2 k-points): 71 s on 32 vCPUs (AMD EPYC).", "Together these used 58 vCPU-minutes."]}}